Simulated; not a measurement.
{"formula": "Pt5Au3", "space_group": "Cmmm", "property": "plasma frequency and Fermi velocity", "method": {"name": "r²SCAN", "program": "The DFT code and BoltzTraP2 26.3.1", "known_error": "In our tests on 28 metals, its plasma frequencies missed the measured ones by 13% in the median and were mostly too high, most of all in the magnets Fe and FeSn, at 1.7 and 2.6 times the measured."}, "notes": ["BoltzTraP2 interpolated the bands from 13007 irreducible k-points. The sums over the Fermi surface are at 300 K, without spin–orbit coupling. The plasma frequency is Drude's, unscreened. All electrons are taken to have one mean free path λ, which isn't calculated. Correlations that make electrons heavier are left out."], "values": {"plasma_frequency_eV": 5.69, "rms_fermi_velocity_1e5_m_per_s": 4.7, "resistivity_times_mean_free_path_1e-16_ohm_m2": 8.43, "lowest_plasma_frequency_eV": 5.55, "highest_plasma_frequency_eV": 5.78, "resistivity_times_mean_free_path_along_best_axis_1e-16_ohm_m2": 8.08, "resistivity_times_mean_free_path_along_worst_axis_1e-16_ohm_m2": 8.73}, "structure": {"cell": {"a": 8.104, "b": 8.01, "c": 3.96}, "sites": [["Pt", "2a", 0, 0, 0], ["Pt", "4e", 0.25, 0.25, 0], ["Pt", "4h", 0.2411, 0, 0.5], ["Au", "2b", 0.5, 0, 0], ["Au", "4j", 0, 0.2531, 0.5]], "relaxed_in": "r²SCAN", "starting_structure": "a guess, made by putting other elements into a known structure and scaling its cell"}, "ground_state": {"method": "r²SCAN", "program": "dft", "energy_above_hull_meV_per_atom": 67, "magnetic_order": "none"}, "notes_on_the_results": {"notes": ["The plasma frequency is 5.78 eV along c, 5.75 along b and 5.55 along a, with a root mean square of 5.69. On their own k-mesh, these sums have 0.90 states per eV and atom at the Fermi level.", "The resistivity times λ is 8.08 × 10⁻¹⁶ Ω m² along c, 8.52 along b and 8.73 along a, with a harmonic mean of 8.43."]}, "run_times": {"this_property": ["r²SCAN single point with band energies (8 atoms, 350 k-points, bands at 97 k-points): 25 s on 4 vCPUs (AMD EPYC).", "r²SCAN single point with band energies, 27 runs (8 atoms, 350 k-points): from 12 s (bands at 258 k-points) to 22 s (bands at 928 k-points) on 16 vCPUs (AMD EPYC), summing to 7.8 min.", "BoltzTraP2, band interpolation and Boltzmann transport, 4 runs (8 atoms): from 12 s (12 bands, 625 irreducible k-points) to 28 s (12 bands, 1,740 irreducible k-points) on 4 vCPUs (AMD EPYC), summing to 71 s.", "BoltzTraP2, band interpolation and Boltzmann transport, 2 runs (8 atoms, 12 bands): 78 s (4,641 irreducible k-points) and 12 min (13,007 irreducible k-points) on 32 vCPUs (AMD EPYC).", "Together these used 9.4 vCPU-hours."]}}